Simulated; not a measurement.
{"formula": "Zr2PdAu", "space_group": "Pmc2_1", "property": "plasma frequency and Fermi velocity", "method": {"name": "r²SCAN", "program": "The DFT code and BoltzTraP2 26.3.1", "known_error": "In our tests on 28 metals, its plasma frequencies missed the measured ones by 13% in the median and were mostly too high, most of all in the magnets Fe and FeSn, at 1.7 and 2.6 times the measured."}, "notes": ["BoltzTraP2 interpolated the bands from 576 irreducible k-points. The sums over the Fermi surface are at 300 K, without spin–orbit coupling. The plasma frequency is Drude's, unscreened. All electrons are taken to have one mean free path λ, which isn't calculated. Correlations that make electrons heavier are left out.", "These are the figures of the magnetic order that is given, and can change much with that order."], "caution": "The crystal's structure or ground state is in some doubt; see the notes after the results.", "structure": {"cell": {"a": 4.42, "b": 5.562, "c": 6.405}, "sites": [["Zr", "2a", 0, 0.1218, 0], ["Zr", "2b", 0.5, 0.3974, 0.343], ["Pd", "2a", 0, 0.4007, 0.6239], ["Au", "2b", 0.5, 0.0971, 0.715]], "relaxed_in": "r²SCAN", "starting_structure": "a guess, made by putting other elements into another crystal's structure, and relaxing or resizing it with learned potentials"}, "values": {"plasma_frequency_eV": 2.54, "rms_fermi_velocity_1e5_m_per_s": 2.31, "resistivity_times_mean_free_path_1e-16_ohm_m2": 19.5, "lowest_plasma_frequency_eV": 2.43, "highest_plasma_frequency_eV": 2.6, "resistivity_times_mean_free_path_along_best_axis_1e-16_ohm_m2": 17.2, "resistivity_times_mean_free_path_along_worst_axis_1e-16_ohm_m2": 21.5, "spin_polarisation_of_current_percent": 0}, "ground_state": {"method": "r²SCAN", "program": "dft", "energy_above_hull_meV_per_atom": 21, "magnetic_order": "ferromagnetic", "kind_of_order_is_decided_in_this_method": false}, "notes_on_the_results": {"notes": ["The plasma frequency is 2.60 eV along c, 2.58 along b and 2.43 along a, with a root mean square of 2.54.", "The resistivity times λ is 17.2 × 10⁻¹⁶ Ω m² along c, 20.4 along b and 21.5 along a, with a harmonic mean of 19.5.", "The mean plasma frequency is 1.79 eV for the majority spin and 1.80 eV for the minority spin, which add in squares. In these sums the two spins have 0.50 and 0.41 states per eV and atom, with root-mean-square velocities of 2.19 and 2.44 × 10⁵ m/s. With one relaxation time, the current's spin polarisation is 0%.", "The remaining notes are on the crystal's structure and ground state.", "The magnetic order is undecided, since the lowest states are too close to rank with confidence. DFT often gives a metal weak moments that the real one lacks, so this one's may not be real."]}, "run_times": {"this_property": ["r²SCAN single point with band energies, 5 runs (8 atoms, 588 k-points, spin-polarised): from 29 s (bands at 231 k-points) to 57 s (bands at 320 k-points) on 16 vCPUs (AMD EPYC), summing to 3.5 min.", "BoltzTraP2, band interpolation and Boltzmann transport, 3 runs (8 atoms, 13 bands): from 4 s (96 irreducible k-points) to 5 s (576 irreducible k-points) on 4 vCPUs (AMD EPYC), summing to 13 s.", "Together these used 57 vCPU-minutes."]}}